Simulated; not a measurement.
{"reaction": "HfF4 + Al(N(CH3)2)3 → Hf(N(CH3)2)F3 + Al(N(CH3)2)2F", "what": "Exchange of ligands in the gas: F on Hf changes places with N(CH3)2 on the Al of Al(N(CH3)2)3.", "about": "One reaction of two uncharged molecules in the gas. The first is a precursor for atomic layer or chemical vapour deposition, a fragment of one or the product of its earlier exchanges, and the other a co-reactant, etchant, by-product or radical that it may meet. Such reactions run where doses overlap, and are only analogues of those on a surface. The reaction was listed by rule, so the same pair may react faster in another way, and its molecules may never have been made. Each is taken as a monomer, though some, such as BH3 and many of Al's, dimerise. Formulas show which atoms are joined, and no multiple bonds.", "method": {"program": "PySCF 2.15.1, in Gaussian basis sets with density fitting. Elements beyond Kr have scalar-relativistic core potentials, and lighter ones no relativity.", "search": "The learned potential OrbMol-v2 searched each molecule's shapes, conformers and spins. It sought the path from random guesses with the bonds half made, and by drawing the free molecules together, and followed each saddle down on both sides. Isomers of one complex are taken to interconvert freely.", "structures": "The lowest few forms of each molecule and the lowest path's saddles were relaxed in ωB97X-D3(BJ), in def2-TZVP with def2-SVP on C and H. So were that path's intermediates, and the reactants' complex and the deepest one where the potential binds them by over 34 kJ/mol, in one whole spin. That functional also gave the harmonic vibrations (by finite differences), the dipoles, the Mayer bond orders and the Hirshfeld charges, whose free atoms are spherical, spin-restricted Hartree–Fock ones.", "energies": "Single points on those structures in def2-TZVPD, with no counterpoise correction. ωB97M-V is the main method, and each molecule has the spin that is lowest in it. Open shells are unrestricted, and so is a singlet saddle, pair's complex or molecule with a partly filled d shell, where ωB97X-D3(BJ) finds that lower. Those states were tested for stability only in that functional, from which the others start. The d⁰ molecules of Cr, Ru and Os were tested too, unless a doubt says otherwise, but are taken as open shells only where all four functionals prefer that by 8 kJ/mol or more, since exact exchange favours it. Other singlet molecules are restricted and untested. r²SCAN has no exact exchange, and usually puts barriers too low. Spin–orbit coupling is left out, but for the levels of free O, OH and halogen atoms, which are from separate first-order PBE0 runs in our DFT code.", "thermal_terms": "Ideal gases at 1 bar, of rigid rotors with unscaled harmonic vibrations, each in one conformer. The entropy of modes under about 100 cm⁻¹ is damped by Grimme's formula. All the methods share these terms.", "rates": "Transition-state theory from the free reactants over each saddle, with Eckart's tunnelling. That is in series with their meeting, as hard spheres 5 Å across, and with the products' parting, by detailed balance with such a meeting (or for a single product, with its falling apart at kT/h). They're forward rates, in the limit of high pressure, with any complex in a steady state. An error of 10 kJ/mol changes one eightfold at 300 °C. The shared entropies' error can be tenfold too, and isn't in the spread."}, "known_errors": ["Against measurements on small molecules, ωB97M-V missed three of our five marks. Its reaction enthalpies are off by 7 kJ/mol on average (8%) in 27 cases with no transition metal, which passed, and by 20 (24%) in 14 with one, which missed. Its 16 rates of abstraction are off threefold on average, which passed. Its 12 other rates are off twentyfold, and their changes between like cases by 106%, which missed. The worst are its only two of transition metals: Ti(NMe2)4 with NH3 is ten million times too slow, for no known reason, and Fe(CO)4 with H2, which changes spin, 20,000 times too fast. Its 20 activation energies are off by 7 kJ/mol (42%), which missed. In that order CCSD(T), which lacks that Ti case, is off by 6%, 16%, elevenfold, eightfold and 21%. Four more cases have no calculated rate. Nearly all the rates are of silanes and germanes, and none is of Mo, W, Ru, Rh or Ir, nor of an exchange between centres, a silylation, an addition to an oxo or a transfer of O.", "In 47 random cases with a rate, most of them small, a separate search from other random starts gave one over ten times higher in 1 (2%), by 300,000 times, and over ten times lower in 2.", "DFT refines only the potential's lowest saddle for a stage, unless that fails. "], "molecules": {"HfF4": {"spin": "singlet", "reacting_bonds": ["Hf–F 1.90 Å, order 0.98"], "charges_e": ["Hf +1.07"], "dipole_D": 0.01, "symmetry_number": 12}, "Al(N(CH3)2)3": {"spin": "singlet", "reacting_bonds": ["Al–N 1.78 Å, order 1.11"], "charges_e": ["Al +0.58"], "dipole_D": 0.0, "symmetry_number": 6}, "Hf(N(CH3)2)F3": {"spin": "singlet", "reacting_bonds": ["Hf–N 2.00 Å, order 1.08"], "charges_e": ["Hf +0.93"], "dipole_D": 2.83, "symmetry_number": 1}, "Al(N(CH3)2)2F": {"spin": "singlet", "reacting_bonds": ["Al–F 1.66 Å, order 1.05"], "charges_e": ["Al +0.64"], "dipole_D": 2.02, "symmetry_number": 2}}, "reaction_enthalpy_at_298_K_kJ_mol": {"ωB97M-V": 0.6, "PW6B95-D3(BJ)": -2.7, "PBE0-D3(BJ)": -2.4, "r²SCAN-D4": -0.5, "range": "3.3 kJ/mol, of values near zero", "signs": "too near zero to tell"}, "of_which_zero_point_kJ_mol": -0.6, "reaction_entropy_at_298_K_J_mol_K": 42.2, "ωB97M-V_reaction_free_energy_at_1_bar_kJ_mol": {"100 °C": -14.8, "200 °C": -18.4, "300 °C": -22.0, "400 °C": -25.4}, "paths": [{"whole_spin": "singlet", "tries": 88, "path": "The lowest found. A lower one may exist.", "stages": [{"no_barrier": "On the potential the free reactants can fall together into an intermediate with both the old and the new bonds with no barrier. ωB97X-D3(BJ) single points at 21 places on that approach, from +3 to -209 kJ/mol over those molecules in their lowest spins, show none over 4 kJ/mol, though one between two of them wouldn't show, and that functional and basis tend to bind more than ωB97M-V does."}, {"no_barrier": "On the potential the free products can fall together into an intermediate with both the old and the new bonds with no barrier. ωB97X-D3(BJ) single points at 23 places on that approach, from +4 to -269 kJ/mol over those molecules in their lowest spins, show none over 4 kJ/mol, though one between two of them wouldn't show, and that functional and basis tend to bind more than ωB97M-V does."}], "lowest_complexes_found": [{"what": "an intermediate with both the old and the new bonds", "enthalpy_over_the_free_reactants_at_298_K_kJ_mol": {"ωB97M-V": -221.0, "PW6B95-D3(BJ)": -218.6, "PBE0-D3(BJ)": -207.2, "r²SCAN-D4": -208.7, "range": "13.8 kJ/mol, 6% of their mean size", "signs": "agree"}, "entropy_at_298_K_J_mol_K": -178.2, "parting": ["Hf–F 2.24 Å, order 0.33", "Al–N 1.88 Å, order 0.75"], "forming": ["Hf–N 2.36 Å, order 0.45", "Al–F 1.80 Å, order 0.69"], "other_bonds_between_the_two": ["Hf–N 2.37 Å, order 0.44"], "charge_on_the_first_reactants_atoms_e": -0.25}]}], "rates": {"no_saddle": "The methods enter only by the reaction's free energy, so their agreement says nothing of the rate's error.", "°C": [100, 200, 300, 400], "log10_rate_constant_cm3_per_molecule_and_s": {"hard spheres": [-9.7, -9.6, -9.6, -9.5]}, "ωB97M-V_log10_chance_per_collision": [0.0, 0.0, 0.0, 0.0], "ωB97M-V_limited_at_300_°C_by": "the reactants' meeting, so this is only a ceiling, and the need to line up can make the real rate far lower"}, "doubts": ["Some of these results are doubtful; see the notes after them."], "notes_on_the_results": {"doubts": ["At 100 °C and 1 bar a complex's free energy in ωB97M-V is 139 kJ/mol under both the free reactants' and the products'. So once collisions have cooled it the pair can be held there, and the products may come far more slowly than this rate, which counts only free reactants."]}, "run_times": ["search over shapes, conformers and spins, with the learned potential OrbMol-v2, 3 runs (5 to 20 atoms): 16 to 49 s each on 4 vCPUs (AMD EPYC, Intel Xeon).", "ωB97X-D3(BJ) relaxations and vibrations, and single points in four functionals, in PySCF, 3 runs (5 to 20 atoms): 80 to 693 s each on 8 vCPUs (AMD EPYC).", "search over shapes, conformers and spins, with the learned potential OrbMol-v2 (28 atoms): 123 s on 16 vCPUs (AMD EPYC).", "ωB97X-D3(BJ) relaxations and vibrations, and single points in four functionals, in PySCF (28 atoms): 1,302 s on 16 vCPUs (AMD EPYC).", "search for a reaction's path, with the learned potential OrbMol-v2 (33 atoms): 1,346 s on 16 vCPUs (AMD EPYC).", "ωB97X-D3(BJ) single points along a path, in PySCF, 2 runs (33 atoms): 892 to 1,057 s each on 32 vCPUs (AMD EPYC).", "ωB97X-D3(BJ) relaxation of a complex, its vibrations, and single points in four functionals, in PySCF (33 atoms): 4,100 s on 32 vCPUs (AMD EPYC)."]}